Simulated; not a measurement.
{"formula": "Fr2TlInF6", "space_group": "Fm-3m", "property": "orbital make-up of the electronic states", "method": {"name": "r²SCAN, with Löwdin's projections of the states", "program": "our DFT code", "known_error": "In our tests on 61 crystals, our DFT code and VASP agreed within 0.05 eV on a centre and 1 point on a share nine times in ten, but another choice of orbitals often changes a share by 10 to 60% of itself, and typically moves a centre by 0.1 eV, or by 0.3 for an early metal's d and 0.7 for a metal's p."}, "notes": ["Our DFT code projects the states on free atoms' orbitals, made orthogonal by Löwdin's method, and our own script averages over energy, so counts and shares are approximate.", "A shell's centre is the mean energy of the middle 80% of its filled states, over all its element's atoms, and its marks are the means around their 10% and 90% points. Its count includes its share of the bonds, so a formally empty shell has one too.", "What a shell has below the lowest energy that is counted, as in the 2s bands of N, O and F, is left out, so its count can be short.", "Energies are from the valence-band top, and states are counted down to −12 eV, or −17 for Tl 6s and In 5s. A shell may have gaps between its marks, so its centre is a mean and needn't be a level. Weight in a distant band can pull a mark far out, and the centre too.", "The shares of the highest filled and the lowest empty state are means over any states that are degenerate with them. Those within 0.3 eV can differ, since a flatter band nearby can outweigh that state.", "The rest of the states lies in shells that aren't named, such as most elements' outer s, or in no orbital, as between the atoms. Most metals' empty p shells aren't projected on, so their neighbours' counts and shares take in part of that weight.", "These states are calculated without spin–orbit coupling, which would split In 5p and Tl 6p.", "The remaining notes are on the crystal's structure and ground state.", "Nearly all the compounds of Fr from which the hull is built are copies of like elements' compounds, so a missing competing phase is likelier than usual.", "Without spin–orbit coupling, the gap in r²SCAN of a halide of Tl or Pb is typically about 10% too narrow.", "With spin–orbit coupling a gap in r²SCAN is usually too narrow, so it needn't be nearer the real one than the gap without."], "values": {"filled_shells": {"Tl 6s": {"electrons_per_atom": 1.9, "centre_eV": -2.0, "lower_mark_eV": -5.3, "upper_mark_eV": -0.2}, "Tl 6p": {"electrons_per_atom": 0.5, "centre_eV": -3.85, "lower_mark_eV": -5.5, "upper_mark_eV": -2.3}, "In 5s": {"electrons_per_atom": 0.4, "centre_eV": -5.39, "lower_mark_eV": -5.8, "upper_mark_eV": -4.3}, "In 5p": {"electrons_per_atom": 0.6, "centre_eV": -3.94, "lower_mark_eV": -5.5, "upper_mark_eV": -2.3}, "F 2p": {"electrons_per_atom": 5.7, "centre_eV": -2.61, "lower_mark_eV": -4.4, "upper_mark_eV": -2.1}}, "shares_within_0.3_eV_of_the_valence_band_top_percent": {"Tl 6s": 50, "F 2p": 45, "In 5p": 1, "the rest": 4}, "shares_within_0.3_eV_of_the_conduction_band_bottom_percent": {"Tl 6p": 38, "In 5s": 22, "F 2p": 9, "Tl 6s": 2, "In 5p": 1, "the rest": 28}, "shares_of_the_highest_filled_state_percent": {"Tl 6s": 48, "F 2p": 48, "In 5s": 1, "the rest": 3}, "shares_of_the_lowest_empty_state_percent": {"Tl 6p": 40, "In 5s": 25, "F 2p": 7, "the rest": 27}}, "structure": {"cell": {"a": 9.521}, "sites": [["Fr", "8c", 0.25, 0.25, 0.25], ["Tl", "4a", 0, 0, 0], ["In", "4b", 0.5, 0.5, 0.5], ["F", "24e", 0.2811, 0, 0]], "relaxed_in": "r²SCAN", "starting_structure": "a guess, made by putting other elements into another crystal's structure, with its cell estimated from like compounds, by learned potentials and a fit to DFT's volumes"}, "ground_state": {"method": "r²SCAN", "program": "our DFT code", "energy_above_hull_meV_per_atom": 0, "magnetic_order": "none"}, "run_times": {"this_property": ["Our DFT code, r²SCAN single point with density of states (10 atoms, 5×5×5 k-mesh, 10×10×10 k-mesh for the density of states): 5 s on 16 vCPUs (AMD EPYC)."]}}